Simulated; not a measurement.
{"formula": "BiSeAt", "space_group": "P3m1", "property": "band gap", "method": {"name": "HSE06, without phonons or spin–orbit coupling, but for the values that name the coupling", "program": "dft", "known_error": "In our tests on 56 compounds of Tl, Pb or Bi, HSE06 without spin–orbit coupling missed the measured gap by 0.5 eV on average, and was usually too wide."}, "notes": ["HSE06's band edges were sought on its k-mesh, at points where the ground state's bands lie at or near their edges, and where its own levels pointed to a narrower gap. So a place that symmetry doesn't fix is usually taken from those bands, and is only rough.", "The change that spin–orbit coupling makes to the gap is from HSE06 made self-consistent with it.", "The gap with the coupling is the one to compare with measurement.", "In our tests on 16 gaps under 4 eV, HSE06 with the coupling was 0.2 eV narrower than measured on average, and it can be 1 eV narrower in an ionic crystal.", "Coordinates of k are in the reciprocal axes of the conventional cell.", "The remaining notes are on the crystal's structure and ground state.", "Nearly all the compounds of At from which the hull is built are copies of like elements' compounds, so a missing competing phase is likelier than usual.", "Spin–orbit coupling, left out unless a result names it, is strong in At. In our r²SCAN tests it raised four astatides' formation energies by 0.2 eV per At atom, lowered KAtF₄'s by as much, and narrowed the astatides' gaps by up to 0.9 eV.", "The ground state's two gaps alone don't show whether spin–orbit coupling has inverted the bands."], "caution": "Some of these results are doubtful; see the notes after them.", "structure": {"cell": {"a": 4.251, "c": 6.806}, "sites": [["Bi", "1a", 0, 0, 0], ["Se", "1b", "1/3", "2/3", 0.2174], ["At", "1c", "2/3", "1/3", 0.6736]], "relaxed_in": "r²SCAN+rVV10", "starting_structure": "a guess, made by putting other elements into another crystal's structure, with its cell estimated from like compounds, by learned potentials and a fit to DFT's volumes"}, "values": {"band_gap_eV": 1.78, "gap_type": "indirect", "valence_top_at": "near k = (0.16, 0, 0.25)", "conduction_bottom_at": "A", "least_direct_gap_eV": 1.93, "least_direct_gap_at": "near k = (0.04, 0, 0.49)", "band_gap_with_spin_orbit_eV": 0.32, "least_direct_gap_with_spin_orbit_eV": 0.38}, "ground_state": {"method": "r²SCAN+rVV10", "program": "dft", "energy_above_hull_meV_per_atom": 0, "band_gap_eV": 1.56, "band_gap_with_spin_orbit_eV": 0.22, "magnetic_order": "none"}, "notes_on_the_results": {"notes": ["In so narrow a gap the coupling may have inverted the bands, which this calculation doesn't check."]}, "run_times": {"this_property": ["HSE06 single point with band energies (3 atoms, 108 k-points, bands at 4 k-points): 27 s on 16 vCPUs (Intel Xeon).", "HSE06+SOC single point with band energies, 8 runs (3 atoms, 108 k-points): from 2.8 min (bands at 3 k-points) to 18 min (bands at 21 k-points) on 16 vCPUs (Intel Xeon), summing to 84 min.", "Together these used 23 vCPU-hours."]}}